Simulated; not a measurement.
{"series": "Wet etching by F⁻, with no further water molecules: Si(SiH₃)–SiH₃, with OH or F on the centre", "what_changes": "the number of F groups on the centre", "about": "These values are gathered from the members' own records, and the series may have further members that aren't given here. A pair of members is compared in the methods that have both. The methods disagree on it if two put it in opposite orders, each by more than any stated margin, and it's otherwise too close to tell if one is within that margin. Signs are counted likewise. A percentage is null where the mean size is within the margin. Agreement between methods doesn't show that they're right.", "quantities": [{"quantity": "the free-energy barrier at 25 °C, in kJ/mol, as the largest rise from the separate reactants, their complex or an intermediate", "methods_and_checks": ["Each cluster is a free molecule, whose name gives the bond that breaks after a dash, or as atoms 1 and 2 of its SMILES, and one step's rate isn't a film's etch rate. The functionals' values are def2-TZVPD single points by PySCF 2.15.1, in SMD water unless another continuum is named, on B3LYP-D4's structures, which a learned potential proposed, and with B3LYP-D4's vibrations. Any CCSD(T) is Psi4 1.11's DLPNO, with MP2's correction to the basis limit and ωB97M-V's solvation. The separate reactants are the cluster alone, and the etchant with its waters, each at 1 mol/L but for water, which is pure. Every method's barrier is along the path whose top is the lowest found by ωB97M-V, though it may start from a minimum beside that path, and every method's highest free energy is on that same path, which needn't be the lowest by the other methods. These calculations missed their check against measurements. ωB97M-V's barriers are 13 kJ/mol (17%) off on average for molecules in water, and order 49 of 53 clearly different pairs rightly, but its differences are about as far off as the measured ones are large. Against films' etch rates it's 27 kJ/mol (30%) off for Si, Ge and their compounds, and 44 (54%) too low for metals' oxides. It orders only 24 of 35 clear pairs of films rightly, and wrongly makes nitride faster than silica in dilute HF, and Ge slower than Si in H₂O₂.", "The continuum alone hydrates a small ion too weakly, so with few waters the separate reactants lie too high, by tens of kJ/mol where there are none, and the levels above them are too low. The barrier can still be much higher, with so little water to carry a proton or hydrate the group that leaves."], "members": [{"member": "Si(SiH₃)(OH)₂–SiH₃", "note": "Associative.", "ωB97M-V": 14.4, "PBE0-D3(BJ)": 25.5, "r²SCAN-D4": 21.7, "LC-ωPBE-D3(BJ)": 21.8, "CCSD(T)": 19.5, "ωB97M-V in C-PCM": 14.4}, {"member": "Si(SiH₃)F₂–SiH₃", "note": "Associative. Its record lists a doubt.", "ωB97M-V": 65.9, "PBE0-D3(BJ)": 74.0, "r²SCAN-D4": 71.3, "LC-ωPBE-D3(BJ)": 89.0, "CCSD(T)": 61.7, "ωB97M-V in C-PCM": 65.7}], "agreement": {"margin": 4.0, "all methods": {"on_each_member's_sign": {"agree": 2, "disagree": 0}, "on_each_pair's_order": {"agree": 1, "disagree": 0}}, "PBE0-D3(BJ) against ωB97M-V": {"on_each_member's_sign": {"agree": 2, "disagree": 0}, "on_each_pair's_order": {"agree": 1, "disagree": 0}, "mean_difference": 9.6, "mean_absolute_difference_as_percent_of_the_mean_size": 23.9, "mean_absolute_difference_in_changes_between_members_as_percent_of_their_mean_size": 5.8}, "r²SCAN-D4 against ωB97M-V": {"on_each_member's_sign": {"agree": 2, "disagree": 0}, "on_each_pair's_order": {"agree": 1, "disagree": 0}, "mean_difference": 6.35, "mean_absolute_difference_as_percent_of_the_mean_size": 15.8, "mean_absolute_difference_in_changes_between_members_as_percent_of_their_mean_size": 3.7}, "LC-ωPBE-D3(BJ) against ωB97M-V": {"on_each_member's_sign": {"agree": 2, "disagree": 0}, "on_each_pair's_order": {"agree": 1, "disagree": 0}, "mean_difference": 15.2, "mean_absolute_difference_as_percent_of_the_mean_size": 38.0, "mean_absolute_difference_in_changes_between_members_as_percent_of_their_mean_size": 30.5}, "CCSD(T) against ωB97M-V": {"on_each_member's_sign": {"agree": 2, "disagree": 0}, "on_each_pair's_order": {"agree": 1, "disagree": 0}, "mean_difference": 0.45, "mean_absolute_difference_as_percent_of_the_mean_size": 11.6, "mean_absolute_difference_in_changes_between_members_as_percent_of_their_mean_size": 18.1}, "ωB97M-V in C-PCM against ωB97M-V": {"on_each_member's_sign": {"agree": 2, "disagree": 0}, "on_each_pair's_order": {"agree": 1, "disagree": 0}, "mean_difference": -0.1, "mean_absolute_difference_as_percent_of_the_mean_size": 0.2, "mean_absolute_difference_in_changes_between_members_as_percent_of_their_mean_size": 0.4}}}, {"quantity": "the path's highest free energy above the separate reactants at 25 °C, in kJ/mol", "methods_and_checks": ["Each cluster is a free molecule, whose name gives the bond that breaks after a dash, or as atoms 1 and 2 of its SMILES, and one step's rate isn't a film's etch rate. The functionals' values are def2-TZVPD single points by PySCF 2.15.1, in SMD water unless another continuum is named, on B3LYP-D4's structures, which a learned potential proposed, and with B3LYP-D4's vibrations. Any CCSD(T) is Psi4 1.11's DLPNO, with MP2's correction to the basis limit and ωB97M-V's solvation. The separate reactants are the cluster alone, and the etchant with its waters, each at 1 mol/L but for water, which is pure. Every method's barrier is along the path whose top is the lowest found by ωB97M-V, though it may start from a minimum beside that path, and every method's highest free energy is on that same path, which needn't be the lowest by the other methods. These calculations missed their check against measurements. ωB97M-V's barriers are 13 kJ/mol (17%) off on average for molecules in water, and order 49 of 53 clearly different pairs rightly, but its differences are about as far off as the measured ones are large. Against films' etch rates it's 27 kJ/mol (30%) off for Si, Ge and their compounds, and 44 (54%) too low for metals' oxides. It orders only 24 of 35 clear pairs of films rightly, and wrongly makes nitride faster than silica in dilute HF, and Ge slower than Si in H₂O₂.", "The continuum alone hydrates a small ion too weakly, so with few waters the separate reactants lie too high, by tens of kJ/mol where there are none, and the levels above them are too low. The barrier can still be much higher, with so little water to carry a proton or hydrate the group that leaves."], "members": [{"member": "Si(SiH₃)(OH)₂–SiH₃", "ωB97M-V": -24.4, "PBE0-D3(BJ)": -19.3, "r²SCAN-D4": -30.5, "LC-ωPBE-D3(BJ)": -14.8, "CCSD(T)": -20.8, "ωB97M-V in C-PCM": -24.3}, {"member": "Si(SiH₃)F₂–SiH₃", "ωB97M-V": 17.1, "PBE0-D3(BJ)": 19.7, "r²SCAN-D4": 14.9, "LC-ωPBE-D3(BJ)": 20.7, "CCSD(T)": 18.4, "ωB97M-V in C-PCM": 17.7}], "agreement": {"margin": 4.0, "all methods": {"on_each_member's_sign": {"agree": 2, "disagree": 0}, "on_each_pair's_order": {"agree": 1, "disagree": 0}}, "PBE0-D3(BJ) against ωB97M-V": {"on_each_member's_sign": {"agree": 2, "disagree": 0}, "on_each_pair's_order": {"agree": 1, "disagree": 0}, "mean_difference": 3.85, "mean_absolute_difference_as_percent_of_the_mean_size": 18.6, "mean_absolute_difference_in_changes_between_members_as_percent_of_their_mean_size": 6.0}, "r²SCAN-D4 against ωB97M-V": {"on_each_member's_sign": {"agree": 2, "disagree": 0}, "on_each_pair's_order": {"agree": 1, "disagree": 0}, "mean_difference": -4.15, "mean_absolute_difference_as_percent_of_the_mean_size": 20.0, "mean_absolute_difference_in_changes_between_members_as_percent_of_their_mean_size": 9.4}, "LC-ωPBE-D3(BJ) against ωB97M-V": {"on_each_member's_sign": {"agree": 2, "disagree": 0}, "on_each_pair's_order": {"agree": 1, "disagree": 0}, "mean_difference": 6.6, "mean_absolute_difference_as_percent_of_the_mean_size": 31.8, "mean_absolute_difference_in_changes_between_members_as_percent_of_their_mean_size": 14.5}, "CCSD(T) against ωB97M-V": {"on_each_member's_sign": {"agree": 2, "disagree": 0}, "on_each_pair's_order": {"agree": 1, "disagree": 0}, "mean_difference": 2.45, "mean_absolute_difference_as_percent_of_the_mean_size": 11.8, "mean_absolute_difference_in_changes_between_members_as_percent_of_their_mean_size": 5.5}, "ωB97M-V in C-PCM against ωB97M-V": {"on_each_member's_sign": {"agree": 2, "disagree": 0}, "on_each_pair's_order": {"agree": 1, "disagree": 0}, "mean_difference": 0.35, "mean_absolute_difference_as_percent_of_the_mean_size": 1.7, "mean_absolute_difference_in_changes_between_members_as_percent_of_their_mean_size": 1.2}}}]}